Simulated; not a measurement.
{"material": "amorphous Si₆₀Sr₄₀ oxynitride with 37% N", "family": "silicate, aluminate and oxynitride glasses", "design": {"Al": 0, "Mg": 0, "Sr": 40, "La": 0, "Y": 0, "Sc": 0, "Ta": 0, "Ti": 0, "nitrogen": 37}, "nominal_atomic_percent": {"Si": 25.53, "Sr": 17.02, "O": 36.19, "N": 21.26}, "method": "One small cell of this glass, which a learned potential quenched from the melt. r²SCAN in the DFT code relaxed the atoms without spin, in a cell whose volume the potential had set, and HSE06 was run on the result. A gap lies between a cell's highest filled and lowest empty levels at Γ, so tail and defect states count. The formation energy is from the elements' crystals and O₂ and N₂ molecules, with no correction. The quench is many orders of magnitude faster than any real melt's, and the glass has no hydrogen or pores, so a deposited film may be denser or lighter. This composition may crystallise, unmix or lose nitrogen when it is really melted.", "check_against_measurements": "None of these values has been checked against measurements.", "atoms_in_the_cell": {"N": 18, "O": 29, "Si": 21, "Sr": 14}, "shows_crystalline_order": false, "formation_energy_ev_per_atom": -2.342, "r2scan_gap_ev": 3.256, "hse06_gap_ev": 4.078, "relaxation": {"converged": true, "steps": 7, "energy_change_ev": -0.132, "largest_force_left_ev_per_angstrom": 0.038}, "structure_from_the_learned_potential": {"cubic_cell_side_angstrom": 10.594, "positions_angstrom": {"N": [[10.119, 4.551, 6.324], [6.798, 10.073, 5.701], [5.756, 6.722, 9.91], [0.681, 6.083, 2.919], [2.477, 1.035, 7.242], [1.816, 9.067, 3.635], [8.607, 5.435, 3.605], [6.167, 7.536, 5.015], [7.563, 5.745, 6.419], [2.1, 1.388, 4.366], [2.112, 0.617, 1.668], [10.033, 1.727, 5.68], [7.125, 8.18, 7.807], [7.783, 3.284, 5.257], [2.957, 6.87, 9.225], [7.919, 0.178, 8.452], [10.434, 3.311, 3.734], [3.507, 6.787, 3.981]], "O": [[1.973, 7.685, 6.047], [5.245, 10.242, 7.525], [0.512, 0.77, 9.153], [4.954, 6.722, 7.247], [9.124, 10.251, 0.342], [5.333, 3.215, 0.686], [8.425, 7.273, 10.241], [8.652, 4.501, 8.692], [5.784, 4.975, 4.546], [1.398, 3.223, 8.83], [9.723, 4.285, 1.319], [6.191, 1.936, 2.703], [2.82, 7.206, 1.411], [4.59, 1.258, 5.468], [9.941, 6.697, 7.749], [3.143, 9.33, 10.465], [3.29, 3.356, 5.836], [0.037, 0.569, 3.209], [6.72, 9.252, 10.274], [4.758, 0.54, 0.905], [5.782, 6.5, 2.462], [4.342, 4.661, 8.57], [2.955, 4.695, 2.204], [6.608, 9.531, 3.092], [8.74, 8.687, 4.305], [3.962, 9.29, 5.382], [7.162, 1.331, 0.25], [0.79, 7.985, 10.505], [2.987, 1.396, 9.841]], "Si": [[7.53, 4.908, 4.799], [6.917, 9.867, 7.468], [5.106, 10.359, 5.852], [4.534, 6.262, 8.848], [9.517, 3.34, 5.302], [3.18, 0.316, 0.465], [6.469, 7.049, 6.652], [7.138, 8.841, 4.429], [10.066, 4.798, 2.869], [7.032, 7.739, 9.546], [5.246, 6.488, 3.961], [2.39, 7.776, 10.531], [7.743, 10.565, 10.142], [2.955, 1.753, 5.842], [2.781, 8.224, 4.727], [2.386, 6.139, 2.66], [1.811, 1.628, 8.65], [9.031, 5.367, 7.356], [5.864, 1.778, 1.149], [1.749, 0.075, 3.212], [0.413, 1.805, 4.335]], "Sr": [[2.075, 5.129, 7.031], [10.054, 8.581, 2.082], [4.194, 3.115, 3.447], [3.037, 9.115, 7.778], [10.274, 7.065, 5.167], [5.635, 3.564, 6.84], [10.483, 1.701, 0.924], [3.217, 3.913, 10.515], [7.959, 1.026, 3.951], [10.345, 5.726, 10.077], [5.158, 8.559, 1.455], [9.435, 2.212, 8.031], [7.066, 5.104, 1.012], [9.94, 9.018, 8.818]]}}, "structure_relaxed_by_dft": {"cubic_cell_side_angstrom": 10.594, "positions_angstrom": {"N": [[10.116, 4.544, 6.356], [6.789, 10.068, 5.701], [5.77, 6.73, 9.913], [0.661, 6.096, 2.891], [2.445, 1.012, 7.223], [1.848, 9.094, 3.629], [8.583, 5.448, 3.58], [6.18, 7.531, 5.011], [7.577, 5.748, 6.426], [2.105, 1.405, 4.356], [2.111, 0.621, 1.638], [10.046, 1.734, 5.684], [7.156, 8.184, 7.822], [7.796, 3.293, 5.264], [2.954, 6.847, 9.23], [7.913, 0.198, 8.449], [10.403, 3.335, 3.74], [3.504, 6.802, 3.954]], "O": [[1.956, 7.694, 6.037], [5.235, 10.23, 7.537], [0.522, 0.754, 9.155], [4.961, 6.752, 7.267], [9.129, 10.276, 0.315], [5.318, 3.195, 0.724], [8.431, 7.291, 10.289], [8.662, 4.508, 8.718], [5.788, 4.975, 4.544], [1.408, 3.201, 8.847], [9.711, 4.302, 1.298], [6.181, 1.871, 2.723], [2.809, 7.185, 1.394], [4.575, 1.239, 5.465], [9.911, 6.715, 7.77], [3.154, 9.319, 10.44], [3.287, 3.35, 5.858], [0.059, 0.591, 3.195], [6.728, 9.257, 10.288], [4.755, 0.51, 0.91], [5.775, 6.499, 2.458], [4.369, 4.669, 8.575], [2.931, 4.681, 2.198], [6.593, 9.508, 3.079], [8.748, 8.709, 4.332], [3.967, 9.267, 5.397], [7.148, 1.327, 0.261], [0.795, 8.013, 10.483], [3.01, 1.379, 9.821]], "Si": [[7.528, 4.907, 4.794], [6.913, 9.865, 7.47], [5.093, 10.346, 5.864], [4.548, 6.268, 8.85], [9.524, 3.349, 5.309], [3.189, 0.306, 0.445], [6.484, 7.051, 6.656], [7.145, 8.842, 4.417], [10.037, 4.814, 2.849], [7.045, 7.747, 9.57], [5.246, 6.487, 3.959], [2.387, 7.777, 10.531], [7.731, 10.574, 10.14], [2.954, 1.748, 5.842], [2.773, 8.223, 4.72], [2.369, 6.126, 2.645], [1.819, 1.609, 8.647], [9.033, 5.371, 7.381], [5.849, 1.746, 1.171], [1.755, 0.093, 3.193], [0.417, 1.824, 4.326]], "Sr": [[2.033, 5.098, 7.05], [10.021, 8.571, 2.046], [4.209, 3.136, 3.442], [3.051, 9.088, 7.773], [10.232, 7.043, 5.159], [5.642, 3.558, 6.861], [10.509, 1.715, 0.908], [3.235, 3.9, 10.511], [7.976, 1.04, 4.001], [10.337, 5.746, 10.073], [5.131, 8.542, 1.47], [9.473, 2.246, 8.002], [7.097, 5.11, 1.015], [9.972, 9.035, 8.779]]}}, "run_times": ["a learned potential's quench at 7 K/ps in LAMMPS, 4 melts to a run, 4 runs (397 to 404 atoms): 2,644 to 3,862 s each on 4 vCPUs (AMD EPYC, Intel Xeon).", "a learned potential's quench of 6 small cells in LAMMPS (82 atoms): 205 s on 4 vCPUs (AMD EPYC).", "r²SCAN relaxation, 6 runs (78 to 82 atoms): 17 to 93 s each on 16 vCPUs (AMD EPYC, Intel Xeon).", "r²SCAN single point, 6 runs (78 to 82 atoms): 7 to 28 s each on 16 vCPUs (AMD EPYC, Intel Xeon).", "HSE06 single point, 6 runs (78 to 82 atoms): 12 to 22 s each on 16 vCPUs (AMD EPYC, Intel Xeon)."]}